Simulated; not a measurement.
{"formula": "CsNiUTe3", "space_group": "Cmcm", "property": "orbital make-up of the electronic states", "method": {"name": "r²SCAN+rVV10, with Löwdin's projections of the states", "program": "our DFT code", "known_error": "In our tests on 61 crystals, our DFT code and VASP agreed within 0.05 eV on a centre and 1 point on a share nine times in ten, but another choice of orbitals often changes a share by 10 to 60% of itself, and typically moves a centre by 0.1 eV, or by 0.3 for an early metal's d and 0.7 for a metal's p."}, "notes": ["Our DFT code projects the states on free atoms' orbitals, made orthogonal by Löwdin's method, and our own script averages over energy, so counts and shares are approximate.", "A shell's centre is the mean energy of the middle 80% of its filled states, over all its element's atoms, and its marks are the means around their 10% and 90% points. Its count includes its share of the bonds, so a formally empty shell has one too.", "Energies are from the Fermi level, and states are counted down to −12 eV, or −17 for Cs 5p, U 6d, Te 5s and Te 5p. A shell may have gaps between its marks, so its centre is a mean and needn't be a level. Weight in a distant band can pull a mark far out, and the centre too.", "In reality the 5f states of U are much changed by spin–orbit coupling and by correlation, which are left out, so their figures are only a rough guide.", "Densities of states are of both spins, and are converged to about 5%, except beside narrow peaks and in dips. Those at the Fermi level are averaged over about 0.1 eV, so beside a steep edge they take in its tail.", "The empty d shell of Cs isn't projected on, though those of Ca, Sr and Ba are. So the other atoms' figures take in part of that weight, and can read up to about a fifth higher than they would beside one of those three.", "The rest of the states lies in shells that aren't named, such as most elements' outer s, or in no orbital, as between the atoms. Most metals' empty p shells aren't projected on, so their neighbours' counts and shares take in part of that weight.", "The d shell of U is wide enough to take in part of the neighbours' states, so its weight in the filled states and at the Fermi level can be too high.", "These states are calculated without spin–orbit coupling, which would split Cs 5p and Te 5p.", "The remaining notes are on the crystal's structure and ground state.", "A partly filled 5f shell has several states in r²SCAN, and a calculation can end in one that is up to 0.1 eV per atom above the lowest, with another gap and another ranking of the magnetic orders. In our tests, r²SCAN's volumes for metals with moments on uranium ran from 4% too small to 7% too large.", "DFT can miss strong correlation in the 5f bands of uranium, so the real states at the Fermi level may be quite different.", "r²SCAN+rVV10 can give a metal moments that are too large, or that the real one lacks, and can choose the wrong order."], "caution": "The crystal's structure or ground state is in some doubt; see the notes after the results.", "values": {"filled_shells": {"Cs 5p": {"electrons_per_atom": 6.0, "centre_eV": -9.03, "lower_mark_eV": -9.4, "upper_mark_eV": -8.9}, "Ni 3d": {"electrons_per_atom": 8.8, "centre_eV": -1.61, "lower_mark_eV": -3.1, "upper_mark_eV": -0.4}, "U 6d": {"electrons_per_atom": 2.6, "centre_eV": null, "lower_mark_eV": null, "upper_mark_eV": -0.9}, "U 5f": {"electrons_per_atom": 3.0, "centre_eV": -0.61, "lower_mark_eV": -2.1, "upper_mark_eV": -0.2}, "Te 5s": {"electrons_per_atom": 1.7, "centre_eV": -10.99, "lower_mark_eV": -11.6, "upper_mark_eV": -9.0}, "Te 5p": {"electrons_per_atom": 4.5, "centre_eV": -2.59, "lower_mark_eV": -4.1, "upper_mark_eV": -1.0}}, "states_at_the_fermi_level_per_eV_per_atom": 0.28, "mean_states_per_eV_per_atom_in_ranges_from_the_fermi_level": {"−1.5 to 0 eV": 1.11, "−0.3 to 0 eV": 0.75, "0 to 0.3 eV": 0.33, "0 to 1.5 eV": 0.53}, "shares_at_the_fermi_level_percent": {"U 5f": 39, "Ni 3d": 34, "Te 5p": 17, "U 6d": 6, "the rest": 3}, "states_at_the_fermi_level_per_eV_per_atom_of_its_element": {"Ni 3d": 0.56, "U 6d": 0.11, "U 5f": 0.66, "Te 5s": 0.002, "Te 5p": 0.098}}, "structure": {"cell": {"a": 4.244, "b": 16.829, "c": 11.428}, "sites": [["Cs", "4c", 0, 0.2614, 0.25], ["Ni", "4c", 0, 0.535, 0.25], ["U", "4a", 0, 0, 0], ["Te", "4c", 0, 0.9465, 0.25], ["Te", "8f", 0, 0.3769, 0.5651]], "relaxed_in": "r²SCAN+rVV10", "starting_structure": "a guess, made by putting other elements into another crystal's structure, and relaxing or resizing it with learned potentials"}, "ground_state": {"method": "r²SCAN+rVV10", "program": "our DFT code", "energy_above_hull_meV_per_atom": 6, "magnetic_order": "antiferromagnetic", "kind_of_order_is_decided_in_this_method": false}, "notes_on_the_results": {"notes": ["Part of U 6d lies far down, among the s bands, which pull its lower mark down to −10.7 eV, and can pull its centre too, which comes out at −3.52 eV, so neither is given as a value.", "Within 1.5 eV of the Fermi level the density of states, per eV and atom and averaged over about 0.1 eV, is highest (1.67) at −0.35 eV. It stays above half of that from −1.33 to −0.18 eV. Within 1.5 eV of the Fermi level it is lowest (0.27) at +0.05 eV.", "The remaining notes are on the crystal's structure and ground state.", "The ground state's moments on uranium are the spins alone, without the orbital moments that spin–orbit coupling brings. The real moments on uranium, and their order, may be quite different, and in many such metals they vanish.", "The magnetic order is undecided, since the lowest states are too close to rank with confidence."]}, "run_times": {"this_property": ["Our DFT code, r²SCAN+rVV10 single point with density of states (24 atoms, 81 k-points, 384-point k-mesh for the density of states, spin-polarised): 6.1 min on 16 vCPUs (Intel Xeon)."]}}